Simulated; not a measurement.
{"property": "cleavage with guests", "host": "GaN", "host_structure": "wurtzite", "plane": "(1 0 -1 0)", "guest": "Si on N sites", "coverage": "1.51 per nm², which is 1 in 4 of the plane's own cells", "series": ["The cleavage of wurtzite GaN on (1 0 -1 0), with guests on N sites, 1 in 4 cells", "The cleavage of wurtzite GaN on (1 0 -1 0), with Si on N sites"], "definition": "The guests lie in an ordered sheet at the cut. The work of separation is the energy to part the crystal at a cut, per unit area, and so is the sum of the two new faces' energies. The rigid one moves the two sides apart with no atom relaxed, and the traction is its slope with the opening. The relaxed work's change for each guest is the guest's energy on the new face less that in the crystal, which is the segregation energy in Rice and Wang's theory of embrittlement. A negative one weakens the crystal. The number of guests is fixed, as in a fast fracture, and every cell is neutral. The relaxed work takes them from their lowest form in the crystal to their lowest on a face, and the rigid one parts the crystal as it has relaxed around them. The rigid values are those of one cut. The cut one layer further along, or one that leaves the guests on the other half, can be weaker. Other defects of the same atoms in the crystal, such as an interstitial guest beside a vacancy, weren't searched, and may be lower. The z axis is the plane's normal, so a slab's upper face is (1 0 -1 0).", "method": "r²SCAN in VASP 6.6.1 (a patched build), on 64 sites that are 11.0 Å thick, in a cell of 8.22 × 8.22 Å at 78°, with about 12.5 Å of vacuum once they're apart. The learned potential PET-MAD ranked the plane's cuts, of which r²SCAN's lowest was taken, and searched the clean faces for a reconstruction in this cell. It then relaxed the guest from the faces' outermost N sites, and from each sort of N site in the crystal, in 54 relaxations. r²SCAN relaxed the lowest forms, and every value and structure here is DFT's. In the crystal the plane's lattice and the cell's lean were held, and its height relaxed on the coarser mesh, so the traction at no opening isn't quite zero. Moments were tried with the guest in the crystal and on a face. Proposed forms in which a layer peels off were left out, since in a metastable crystal they begin another phase. So were clean faces on which the search's heat or hard shakes had put an atom on another element's site, or sunk one metal below another, which takes diffusion. The slab's middle, with 16 of its atoms, was held as in the crystal. The rest was relaxed on 8 k-points, and the energy is on 15 k-points, with Gaussian smearing of 0.1 eV and, where its faces differ, a dipole correction. A relaxation had that only if the slab has a gap and its two vacuum levels differ by over 1 eV. The closed cell has the same points in the plane, and its cut was opened by lengthening its third vector, with fewer points along that as it opens. All values are from plane waves to 600 eV and the PAW datasets Ga_h, N_GW_new and Si. Stresses were corrected for the basis's Pulay stress. Moments, parallel on each face, were tried on the atoms that lose bonds, in the rigid cut and in any low slab with a gap under 0.6 eV. A magnetic state is given if it's over 4 meV lower, so where moments are just setting in, a traction can be too high by a few per cent of the peak. PBEsol and r²SCAN+rVV10 repeated the key energies, and the traction at r²SCAN's peak, as single points on its structures, strained to their own lattices, but for r²SCAN+rVV10, which is on r²SCAN's. HSE06 repeated the relaxed work on the unstrained structures and 4 k-points, with r²SCAN's change to the finer mesh added. The other functionals had the starting moments of r²SCAN's magnetic states, and tried no others. Bader's charges are from critic2. Neighbours are listed out to 2.38 Å, or to 1.22 times the nearest one's distance if that is more, and gaps are those on the k-mesh. There is no spin–orbit coupling, zero-point motion or temperature.", "known_errors": "Values of this sort haven't been checked against measurements. In a few tests, a finer k-mesh, a thicker slab or single points in a second code, our DFT code, moved a guest's change in the relaxed work by about 0.01 eV, or under 1% of its cell's work. A harder search of 9 random cases moved none by over 0.01 eV. Those forms are included, but a face, or a guest on a site, may have a lower one too. The changes in the rigid work and the traction depend far more on the guest's form, and on how it lies to the cut: with N in AlN, two equally low forms give the first as 0.0 and −1.0 eV. ", "change_in_the_relaxed_work_eV_per_guest": {"r2SCAN": -3.6, "PBEsol": -3.3, "r2SCAN+rVV10": -3.63, "HSE06": -3.64}, "agreement_on_that_change": "The methods agree on the sign. They span 0.34 eV, or 10% of their mean size.", "change_in_the_relaxed_work_percent": {"r2SCAN": -23.5, "PBEsol": -22.6, "r2SCAN+rVV10": -21.3, "HSE06": -24.6}, "change_in_the_rigid_work_eV_per_guest": {"r2SCAN": -2.06, "PBEsol": -1.95, "r2SCAN+rVV10": -2.1}, "change_in_the_peak_traction_percent": {"r2SCAN": -8.3, "PBEsol": -7.8, "r2SCAN+rVV10": -8.0}, "agreement_on_the_traction's_change": "The methods agree on the sign. They span 0.5 percentage points, or 6% of their mean size.", "relaxed_work_of_separation_J_per_m2": {"with_guests": {"r2SCAN": 2.84, "PBEsol": 2.75, "r2SCAN+rVV10": 3.25, "HSE06": 2.7}, "clean": {"r2SCAN": 3.71, "PBEsol": 3.55, "r2SCAN+rVV10": 4.13, "HSE06": 3.58}}, "peak_traction_GPa": {"with_guests": {"r2SCAN": 34.3, "PBEsol": 33.2, "r2SCAN+rVV10": 35.5}, "clean": {"r2SCAN": 37.4, "PBEsol": 36.0, "r2SCAN+rVV10": 38.6}}, "cut": {"bonds_broken_in_the_cell": "8 Ga–N of 1.95 Å", "outermost_atoms": "4 Ga + 4 N on both faces", "gap_between_its_atomic_planes_ang": 1.84}, "perfect_crystal_r2SCAN": {"space_group": "P6_3mc (186)", "conventional_cell_to_which_the_indices_refer": {"a_ang": 3.187, "c_ang": 5.192, "gamma": 120.0}, "gap_eV": 2.31, "atoms": [{"element": "Ga", "neighbours_ang": "4 N at 1.950", "bader_charge_e": 1.63}, {"element": "N", "neighbours_ang": "4 Ga at 1.950", "bader_charge_e": -1.63}]}, "guest_in_the_crystal_r2SCAN": {"distance_from_the_cut's_middle_ang": 0.9, "neighbours_ang": "2 Ga at 2.218, 2 Ga at 2.270", "bader_charge_e": -0.29, "moment_muB": 0.19, "expansion_along_the_normal_ang": 0.16, "gap_eV": 0.44, "starts_on_the_coarser_mesh": [{"start": "one of the search's", "energy_eV": 0.12, "distance_from_the_cut's_middle_ang": 0.91, "neighbours_ang": "2 Ga at 2.219, 2 Ga at 2.258"}, {"start": "a trial of moments on every atom", "ended": "as the one given"}, {"start": "a shake of the best", "energy_eV": 0.0}], "structure": {"cell_ang": [[6.375, -5.192, 0.0], [6.375, 5.192, 0.0], [0.0, 0.0, 11.2]], "atoms_ang": ["Ga 0.000 -0.099 1.194", "N 0.000 -2.053 1.011", "Ga 1.627 -2.621 1.899", "N 1.623 -4.559 1.879", "Ga 1.615 -0.004 3.795", "N 1.602 -1.962 3.744", "Ga 3.194 -2.603 4.666", "N 3.154 -4.555 4.670", "Ga 3.231 -0.014 6.484", "N 3.195 -1.964 6.515", "Ga 4.778 -2.590 7.479", "N 4.728 -4.556 7.390", "Ga 4.793 0.086 9.306", "N 4.744 -1.845 9.292", "Ga 6.375 -2.305 10.279", "Ga 3.165 -0.012 0.944", "N 3.196 -1.971 0.926", "Ga 4.799 -2.592 1.877", "N 4.742 -4.557 1.976", "Ga 4.786 -0.010 3.717", "N 4.783 -1.965 3.736", "Ga 6.375 -2.602 4.674", "N 6.375 -4.561 4.691", "Ga 6.375 -0.014 6.503", "N 6.375 -1.974 6.531", "Ga 7.971 -2.590 7.479", "N 8.021 -4.556 7.390", "Ga 7.957 0.086 9.306", "N 8.006 -1.845 9.292", "Ga 9.508 -2.604 10.273", "N 9.561 -4.556 10.276", "Ga 6.375 0.080 0.964", "N 6.375 -1.848 0.993", "Ga 7.951 -2.592 1.877", "N 8.008 -4.557 1.976", "Ga 7.964 -0.010 3.717", "N 7.966 -1.965 3.736", "Ga 9.555 -2.603 4.666", "N 9.596 -4.555 4.670", "Ga 9.519 -0.014 6.484", "N 9.554 -1.964 6.515", "Ga 11.153 -2.616 7.423", "N 11.171 -4.555 7.437", "Ga 10.972 -0.137 9.156", "N 11.110 -2.056 9.294", "Ga 12.750 -2.533 10.294", "N 12.750 -4.512 10.283", "Ga 9.584 -0.012 0.944", "N 9.553 -1.971 0.926", "Ga 11.122 -2.621 1.899", "N 11.127 -4.559 1.879", "Ga 11.134 -0.004 3.795", "N 11.148 -1.962 3.744", "Ga 12.750 -2.600 4.658", "N 12.750 -4.561 4.656", "Ga 12.750 0.002 6.535", "N 12.750 -1.956 6.518", "Ga 14.346 -2.616 7.423", "N 14.329 -4.555 7.437", "Ga 14.527 -0.137 9.156", "N 14.389 -2.056 9.294", "Ga 15.991 -2.604 10.273", "N 15.938 -4.556 10.276", "Si 6.375 -4.523 10.315"]}}, "guest_on_a_face_r2SCAN": {"face": "upper", "height_over_the_host's_outermost_atom_ang": 1.1, "neighbours_ang": "1 Ga at 2.339, 2 Ga at 2.539", "bader_charge_e": -0.15, "moment_muB": 0.18, "slab_gap_eV": 0.71, "ionisation_energy_of_the_highest_filled_level_which_may_be_a_surface_state_eV": {"upper_face": 5.21, "lower_face": 4.85}, "moment_muB_per_cell": 1.0, "starts_on_the_coarser_mesh": [{"start": "one of the search's", "energy_eV": 0.17, "face": "upper", "height_over_the_host's_outermost_atom_ang": 1.08, "neighbours_ang": "1 Ga at 2.334, 2 Ga at 2.515"}, {"start": "a trial of moments", "ended": "as the one given"}, {"start": "a shake of the best", "energy_eV": 0.0}], "structure": {"cell_ang": [[6.375, -5.192, 0.0], [6.375, 5.192, 0.0], [0.0, 0.0, 21.7]], "atoms_ang": ["Ga 0.000 -0.169 6.522", "N 0.000 -1.965 6.285", "Ga 1.594 -2.587 7.080", "N 1.594 -4.538 7.156", "Ga 1.594 -0.027 9.055", "N 1.594 -1.971 9.023", "Ga 3.188 -2.597 9.930", "N 3.188 -4.552 9.930", "Ga 3.188 -0.001 11.771", "N 3.188 -1.956 11.771", "Ga 4.794 -2.603 12.667", "N 4.795 -4.558 12.692", "Ga 4.788 0.016 14.606", "N 4.805 -1.932 14.543", "Ga 6.375 -2.672 15.429", "Ga 3.188 -0.169 6.524", "N 3.187 -1.965 6.284", "Ga 4.781 -2.586 7.079", "N 4.782 -4.538 7.154", "Ga 4.782 -0.028 9.057", "N 4.781 -1.972 9.022", "Ga 6.375 -2.597 9.930", "N 6.375 -4.552 9.930", "Ga 6.375 -0.001 11.771", "N 6.375 -1.956 11.771", "Ga 7.956 -2.603 12.667", "N 7.955 -4.558 12.692", "Ga 7.962 0.016 14.606", "N 7.945 -1.932 14.543", "Ga 9.541 -2.744 15.168", "N 9.556 -4.546 15.394", "Ga 6.375 -0.168 6.525", "N 6.375 -1.964 6.284", "Ga 7.968 -2.586 7.079", "N 7.968 -4.538 7.154", "Ga 7.968 -0.028 9.057", "N 7.969 -1.972 9.022", "Ga 9.562 -2.597 9.930", "N 9.562 -4.552 9.930", "Ga 9.562 -0.001 11.771", "N 9.562 -1.956 11.771", "Ga 11.155 -2.626 12.638", "N 11.155 -4.567 12.671", "Ga 11.169 0.004 14.596", "N 11.147 -1.951 14.521", "Ga 12.750 -2.734 15.205", "N 12.750 -4.541 15.412", "Ga 9.562 -0.169 6.524", "N 9.563 -1.965 6.284", "Ga 11.156 -2.587 7.080", "N 11.156 -4.538 7.156", "Ga 11.156 -0.027 9.055", "N 11.156 -1.971 9.023", "Ga 12.750 -2.597 9.930", "N 12.750 -4.552 9.930", "Ga 12.750 -0.001 11.771", "N 12.750 -1.956 11.771", "Ga 14.345 -2.626 12.638", "N 14.345 -4.567 12.671", "Ga 14.331 0.004 14.596", "N 14.353 -1.951 14.521", "Ga 15.958 -2.744 15.168", "N 15.943 -4.546 15.394", "Si 6.375 -4.736 16.531"]}}, "clean_slab_r2SCAN": {"slab_gap_eV": 1.92, "ionisation_energy_of_the_highest_filled_level_which_may_be_a_surface_state_eV": 5.81, "largest_move_from_the_crystal's_sites_ang": 0.32}, "rigid_opening_with_guests_r2SCAN": {"columns": ["opening_ang", "energy_J_per_m2", "traction_GPa", "gap_eV", "largest_moment_muB"], "rows": ["0 | 0.0 | 0.15 | 0.44 | 0.19", "0.25 | 0.453 | 29.8 | 0.45 | 0.19", "0.45 | 1.106 | 34.3 | 0.42 | 0.19", "0.65 | 1.779 | 32.5 | 0.36 | 0.19", "0.9 | 2.51 | 26.0 | 0.31 | 0.19", "1.4 | 3.455 | 13.0 | 0.26 | 0.2", "2.2 | 4.032 | 3.53 | 0.11 | 0.24", "apart | 4.279 | – | 0.0 | 0.3"]}, "rigid_opening_clean_r2SCAN": {"columns": ["opening_ang", "energy_J_per_m2", "traction_GPa", "gap_eV"], "rows": ["0 | 0.0 | 0.19 | 2.31", "0.25 | 0.491 | 32.5 | 2.12", "0.45 | 1.204 | 37.4 | 1.92", "0.65 | 1.931 | 35.0 | 1.71", "0.9 | 2.73 | 28.5 | 1.45", "1.4 | 3.792 | 15.0 | 1.02", "2.2 | 4.479 | 4.8 | 0.72", "apart | 4.778 | – | 0.74"]}, "run_times": ["r²SCAN relaxation of the crystal, in VASP (4 atoms): 266 s on 16 vCPUs (AMD EPYC).", "a search of cuts and their faces on the learned potential PET-MAD (16 atoms): 116 s on 16 vCPUs (AMD EPYC).", "r²SCAN relaxation of a slab, in VASP (16 atoms): 957 s on 16 vCPUs (AMD EPYC).", "r²SCAN relaxation of a slab, from a shake, in VASP (16 atoms): 682 s on 16 vCPUs (AMD EPYC).", "a search of faces in a wider cell on the learned potential PET-MAD (64 atoms): 796 s on 16 vCPUs (AMD EPYC).", "r²SCAN relaxation of a slab, in VASP, 4 runs (64 atoms): 1,325 to 8,981 s each on 32 vCPUs (AMD EPYC, Intel Xeon).", "r²SCAN relaxation of a slab, from a shake, in VASP, 2 runs (64 atoms): 5,684 to 7,416 s each on 32 vCPUs (AMD EPYC).", "a search of a guest's sites on the learned potential PET-MAD (64 atoms): 273 s on 16 vCPUs (AMD EPYC).", "r²SCAN single point of the closed cell, in VASP, 5 runs (64 atoms): 371 to 17,667 s each on 32 vCPUs (AMD EPYC, Intel Xeon).", "r²SCAN single point of a slab, in VASP, 6 runs (64 atoms): 1,349 to 7,850 s each on 32 vCPUs (AMD EPYC, Intel Xeon).", "r²SCAN single point of a partly opened cut, in VASP, 12 runs (64 atoms): 931 to 14,032 s each on 32 vCPUs (AMD EPYC, Intel Xeon).", "PBEsol relaxation of the crystal, in VASP (4 atoms): 34 s on 16 vCPUs (AMD EPYC).", "PBEsol single point of the closed cell, in VASP, 2 runs (64 atoms): 658 to 1,621 s each on 32 vCPUs (AMD EPYC).", "PBEsol single point of a slab, in VASP, 5 runs (64 atoms): 1,044 to 2,713 s each on 32 vCPUs (AMD EPYC, Intel Xeon).", "PBEsol single point of a partly opened cut, in VASP, 2 runs (64 atoms): 614 to 1,736 s each on 32 vCPUs (AMD EPYC).", "r²SCAN+rVV10 single point of the closed cell, in VASP, 2 runs (64 atoms): 1,183 to 6,133 s each on 32 vCPUs (AMD EPYC, Intel Xeon).", "r²SCAN+rVV10 single point of a slab, in VASP, 4 runs (64 atoms): 1,398 to 4,141 s each on 32 vCPUs (AMD EPYC).", "r²SCAN+rVV10 single point of a partly opened cut, in VASP, 2 runs (64 atoms): 1,674 to 7,300 s each on 32 vCPUs (Intel Xeon).", "HSE06 single point of the closed cell, in VASP, 2 runs (64 atoms): 3,722 to 11,943 s each on 32 vCPUs (AMD EPYC).", "HSE06 single point of a slab, in VASP, 2 runs (64 atoms): 10,898 to 16,606 s each on 32 vCPUs (AMD EPYC).", "r²SCAN relaxation of the crystal with its guest, in VASP, 3 runs (64 atoms): 3,515 to 6,839 s each on 32 vCPUs (AMD EPYC).", "r²SCAN relaxation of the crystal with its guest, from a shake, in VASP (64 atoms): 12,318 s on 32 vCPUs (Intel Xeon)."]}